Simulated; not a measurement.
{"series": "Thermal ALD on η₂-CuAl(001) from Cu(hfac)(vtms)", "what_changes": "the co-reactant", "about": "These values are gathered from the members' own records, and the series may have further members that aren't given here. A pair of members is compared in the methods that have both. The methods disagree on it if two put it in opposite orders, each by more than any stated margin, and it's otherwise too close to tell if one is within that margin. Signs are counted likewise. A percentage is null where the mean size is within the margin. Agreement between methods doesn't show that they're right.", "quantities": [{"quantity": "the width of the film's window of self-limited growth up to 400 °C, in K (25 for each temperature in it)", "methods_and_checks": ["Our own mean-field simulations of thermal ALD on one face of the film, every 25 °C from 50 to 650 °C, with rate constants from plane-wave DFT: rev-vdW-DF2's structures and vibrations, and each functional's single points. Doses are 10 Pa of the precursor for 2 s and 100 Pa of each co-reactant for 10 s. optB88-vdW is close kin to rev-vdW-DF2, and RPBE has no dispersion, which can give a molecule a false barrier to landing. The model has only the film's own surface and buries free carbon only where a quantity says so, so it can miss the decomposition that ends a real window. It assumes that by-products never return, so that an uphill cycle can run, that a dose of Si or B limits itself, and that just one layer of a compound film can react in a cycle, and mixes freely. It also assumes that H and a co-reactant's own species don't crowd the precursor's, though in DFT's layers they do. Many windows rest on that, so a note gives rev-vdW-DF2's value with shared crowding where it differs. Each cycle has its own list of steps, whose choice can change a carbon-bearing precursor's growth hundreds of times, and decide whether there is any. A full layer can jam, since a step's products need their whole size in it, which can give a false lack of growth. Growth can be very sensitive to those sizes: making one residue 7% smaller cut one cycle's a hundredfold, and giving fragments that differ only in H their own sizes, in place of one, moved some onsets by over 200 K, in several functionals alike. Growth counts as the film's where it's near its composition, the precursor doesn't go on depositing with its residues, and no one foreign solid stays favoured, with over one atom a nm² of its foreign elements on the face, through all the doses (in unlimited growth, the precursor's) of the last cycle, or of most of the last ones where they swing. One usually is after some dose, so a real film may be impure. Growth doesn't count as self-limited where a longer dose of the precursor, or of a co-reactant with Al or Zn, was found to raise the deposit steeply, to several layers. All four functionals put every checked deposition from a halide, a carbonyl or RuO4 too far uphill, by about half of its enthalpy's mean size, so a lack of growth, or etching, may be false even where they agree. This model missed our pass mark against published processes (70% of each outcome right, and temperatures within 50 K, better than guessing their median and 75% in order). So did an earlier version, whose cases guided its changes. It ran at its own doses, on flat faces, and is fitted to no case, but wasn't built blind to any. Growth counted, self-limited or not, at any temperature that the paper tried, unless one foreign solid stayed favoured. The figures are rev-vdW-DF2's. Its new cases are too few for a pass. Of 6 processes that grew the metal, it grew it in 3, but all of those are just old cases with one more dose. In 6 that grew an oxide or a nitride, it grew no metal, but nothing else either. For 7 precursors, its temperatures of decomposition were a mean 219 K from the published ones (42% of the absolute temperature; +162 K with its sign), or 120 K (23%; +40 K) if their carbon can become graphite, against 85 K for guessing their median. Many of the published ones are only upper bounds, and one is disputed. On the old cases, which are no test of the changes, it grew the metal in 19 of the 24 that did (RPBE in 4, and rev-vdW-DF2 in 2 if every adsorbate crowds every other), and wrongly in 3 of the 11 that didn't. It was off by 78 K (16%; +58 K) in 18 lowest reported temperatures of growth, against 47 K for guessing, and by 267 K (50%; +255 K) in 8 of decomposition, or 126 K (24%; +37 K) with graphite, against 86 K. Temperatures outside 50 to 650 °C count as those ends, and without graphite 9 of the 15 precursors didn't decompose below 650 °C. Most of the processes that grew the metal burn the ligands of Ru, Rh or Ir, and none confirms the model's growth from a chloride, or of a silicide or an aluminide. The model also missed our pass mark on published processes for Co, Cu, Ni, Pt, W and four nitrides, with no silicide or aluminide among them. They were listed beforehand, but the model was then changed after runs on closely related cycles, and a few weren't calculated. In rev-vdW-DF2 it grew the metal in 13 of 15 that did (7 if every adsorbate crowds every other, and 4 in RPBE), though two of those were only a Cu precursor's own decomposition. The count stayed at 13 until more of nitrogen's steps were added, which made it 14, but that came after these results had been seen, so the gain is no test. It grew the metal in just 2 of 12 more that had been set aside as poorer tests. It grew a conducting nitride in 2 of 10 that did, and only from 450 °C. Of 28 that gave an oxide, another nitride or nothing, it wrongly grew the conductor in 11 (4 with that crowding), and nothing in 14. With O₂ or O₃ as the only co-reactant, all 12 processes of Co, Cu, Ni and W really gave oxides, but it gave the metal in 7. It was off by a mean 122 K (23% of the absolute temperature; +89 K with its sign) in 11 lowest reported temperatures of growth, most of all on the nitrides, against 79 K for guessing their median. In 11 temperatures of decomposition, many only bounds and none on Cu or Ni, it was off by 264 K (51%; +264 K), or 135 K (26%; +84 K) with graphite, against 66 K. Those figures count as 650 °C the 2 that didn't grow below that, and the 7 that didn't decompose (1 with graphite)."], "members": [{"member": "Al(C2H5)3", "note": "As the precursor lands, a ligand already lets go of much of its hold on the metal, so its binding includes that, and its first barriers aren't those of the whole molecule. Whether a search finds such a form is partly chance, and can make similar precursors' binding differ by over 2 eV. The precursor's carbon has no sink in the model's main runs, so any that stays shuts the face, and limits the growth by assumption. A lack of deposition by the precursor alone, or a window's upper end, is therefore no sign that it's stable. In the other limit, if its carbon can also become graphite with no barrier, which may be too easy, the precursor alone still stops up to 650 °C in rev-vdW-DF2. Other residues, or fragments that don't reach bare C, can still shut the face, so that is no sign of stability either. Near or below the simulated amounts of F*, DFT's layers rebuild the face or react, so their saturation is unsure, and a real face may go on reacting.", "rev-vdW-DF2": 0.0, "r²SCAN+rVV10": 0.0, "optB88-vdW": 0.0, "RPBE": 0.0}, {"member": "Al(CH3)2Cl and then H2", "note": "As the precursor lands, a ligand already lets go of much of its hold on the metal, so its binding includes that, and its first barriers aren't those of the whole molecule. Whether a search finds such a form is partly chance, and can make similar precursors' binding differ by over 2 eV. The precursor's carbon has no sink in the model's main runs, so any that stays shuts the face, and limits the growth by assumption. A lack of deposition by the precursor alone, or a window's upper end, is therefore no sign that it's stable. In the other limit, if its carbon can also become graphite with no barrier, which may be too easy, the precursor alone still stops up to 650 °C in rev-vdW-DF2. Other residues, or fragments that don't reach bare C, can still shut the face, so that is no sign of stability either. Near or below the simulated amounts of F* and O*, DFT's layers rebuild the face or react, so their saturation is unsure, and a real face may go on reacting.", "rev-vdW-DF2": 0.0, "r²SCAN+rVV10": 0.0, "optB88-vdW": 0.0, "RPBE": 0.0}, {"member": "Al(CH3)3", "note": "As the precursor lands, a ligand already lets go of much of its hold on the metal, so its binding includes that, and its first barriers aren't those of the whole molecule. Whether a search finds such a form is partly chance, and can make similar precursors' binding differ by over 2 eV. The precursor's carbon has no sink in the model's main runs, so any that stays shuts the face, and limits the growth by assumption. A lack of deposition by the precursor alone, or a window's upper end, is therefore no sign that it's stable. In the other limit, if its carbon can also become graphite with no barrier, which may be too easy, the precursor alone still stops up to 650 °C in rev-vdW-DF2. Other residues, or fragments that don't reach bare C, can still shut the face, so that is no sign of stability either. Near or below the simulated amounts of F*, DFT's layers rebuild the face or react, so their saturation is unsure, and a real face may go on reacting.", "rev-vdW-DF2": 0.0, "r²SCAN+rVV10": 0.0, "optB88-vdW": 0.0, "RPBE": 0.0}, {"member": "Al(CH3)3 and then H2", "note": "As the precursor lands, a ligand already lets go of much of its hold on the metal, so its binding includes that, and its first barriers aren't those of the whole molecule. Whether a search finds such a form is partly chance, and can make similar precursors' binding differ by over 2 eV. The precursor's carbon has no sink in the model's main runs, so any that stays shuts the face, and limits the growth by assumption. A lack of deposition by the precursor alone, or a window's upper end, is therefore no sign that it's stable. In the other limit, if its carbon can also become graphite with no barrier, which may be too easy, the precursor alone still stops up to 650 °C in rev-vdW-DF2. Other residues, or fragments that don't reach bare C, can still shut the face, so that is no sign of stability either. Near or below the simulated amounts of F* and O*, DFT's layers rebuild the face or react, so their saturation is unsure, and a real face may go on reacting.", "rev-vdW-DF2": 0.0, "r²SCAN+rVV10": 0.0, "optB88-vdW": 0.0, "RPBE": 0.0}, {"member": "Al(CH3CH(CH2)CH3)3", "note": "As the precursor lands, a ligand already lets go of much of its hold on the metal, so its binding includes that, and its first barriers aren't those of the whole molecule. Whether a search finds such a form is partly chance, and can make similar precursors' binding differ by over 2 eV. The precursor's carbon has no sink in the model's main runs, so any that stays shuts the face, and limits the growth by assumption. A lack of deposition by the precursor alone, or a window's upper end, is therefore no sign that it's stable. In the other limit, if its carbon can also become graphite with no barrier, which may be too easy, the precursor alone still stops up to 650 °C in rev-vdW-DF2. Other residues, or fragments that don't reach bare C, can still shut the face, so that is no sign of stability either. Near or below the simulated amounts of F* and O*, DFT's layers rebuild the face or react, so their saturation is unsure, and a real face may go on reacting.", "rev-vdW-DF2": 0.0, "r²SCAN+rVV10": 0.0, "optB88-vdW": 0.0, "RPBE": 0.0}, {"member": "Al(N(CH3)2)3 and then H2", "note": "As the precursor lands, a ligand already lets go of much of its hold on the metal, so its binding includes that, and its first barriers aren't those of the whole molecule. Whether a search finds such a form is partly chance, and can make similar precursors' binding differ by over 2 eV. The precursor's carbon has no sink in the model's main runs, so any that stays shuts the face, and limits the growth by assumption. A lack of deposition by the precursor alone, or a window's upper end, is therefore no sign that it's stable. In the other limit, if its carbon can also become graphite with no barrier, which may be too easy, the precursor alone still stops up to 650 °C in rev-vdW-DF2. Other residues, or fragments that don't reach bare C, can still shut the face, so that is no sign of stability either. Near or below the simulated amounts of F* and O*, DFT's layers rebuild the face or react, so their saturation is unsure, and a real face may go on reacting.", "rev-vdW-DF2": 0.0, "r²SCAN+rVV10": 0.0, "optB88-vdW": 0.0, "RPBE": 0.0}, {"member": "AlCl3 and then H2", "note": "As the precursor lands, a ligand already lets go of much of its hold on the metal, so its binding includes that, and its first barriers aren't those of the whole molecule. Whether a search finds such a form is partly chance, and can make similar precursors' binding differ by over 2 eV. The precursor's carbon has no sink in the model's main runs, so any that stays shuts the face, and limits the growth by assumption. A lack of deposition by the precursor alone, or a window's upper end, is therefore no sign that it's stable. In the other limit, if its carbon can also become graphite with no barrier, which may be too easy, the precursor alone still stops up to 650 °C in rev-vdW-DF2. Other residues, or fragments that don't reach bare C, can still shut the face, so that is no sign of stability either. Near or below the simulated amounts of F* and O*, DFT's layers rebuild the face or react, so their saturation is unsure, and a real face may go on reacting.", "rev-vdW-DF2": 0.0, "r²SCAN+rVV10": 0.0, "optB88-vdW": 0.0, "RPBE": 0.0}, {"member": "AlH(CH3)2", "note": "As the precursor lands, a ligand already lets go of much of its hold on the metal, so its binding includes that, and its first barriers aren't those of the whole molecule. Whether a search finds such a form is partly chance, and can make similar precursors' binding differ by over 2 eV. The precursor's carbon has no sink in the model's main runs, so any that stays shuts the face, and limits the growth by assumption. A lack of deposition by the precursor alone, or a window's upper end, is therefore no sign that it's stable. In the other limit, if its carbon can also become graphite with no barrier, which may be too easy, the precursor alone still stops up to 650 °C in rev-vdW-DF2. Other residues, or fragments that don't reach bare C, can still shut the face, so that is no sign of stability either. No calculated solid limits how fast AlH3 can leave, so that volatility is assumed. Near or below the simulated amounts of F* and O*, DFT's layers rebuild the face or react, so their saturation is unsure, and a real face may go on reacting.", "rev-vdW-DF2": 0.0, "r²SCAN+rVV10": 0.0, "optB88-vdW": 0.0, "RPBE": 0.0}, {"member": "AlH3(N(CH3)3)", "note": "As the precursor lands, a ligand already lets go of much of its hold on the metal, so its binding includes that, and its first barriers aren't those of the whole molecule. Whether a search finds such a form is partly chance, and can make similar precursors' binding differ by over 2 eV. The precursor's carbon has no sink in the model's main runs, so any that stays shuts the face, and limits the growth by assumption. A lack of deposition by the precursor alone, or a window's upper end, is therefore no sign that it's stable. In the other limit, if its carbon can also become graphite with no barrier, which may be too easy, the precursor alone still stops up to 650 °C in rev-vdW-DF2. Other residues, or fragments that don't reach bare C, can still shut the face, so that is no sign of stability either. No calculated solid limits how fast AlH3 can leave, so that volatility is assumed. Near or below the simulated amounts of F* and O*, DFT's layers rebuild the face or react, so their saturation is unsure, and a real face may go on reacting.", "rev-vdW-DF2": 0.0, "r²SCAN+rVV10": 0.0, "optB88-vdW": 0.0, "RPBE": 0.0}, {"member": "AlI3 and then H2", "note": "As the precursor lands, a ligand already lets go of much of its hold on the metal, so its binding includes that, and its first barriers aren't those of the whole molecule. Whether a search finds such a form is partly chance, and can make similar precursors' binding differ by over 2 eV. The precursor's carbon has no sink in the model's main runs, so any that stays shuts the face, and limits the growth by assumption. A lack of deposition by the precursor alone, or a window's upper end, is therefore no sign that it's stable. In the other limit, if its carbon can also become graphite with no barrier, which may be too easy, the precursor alone still stops up to 650 °C in rev-vdW-DF2. Other residues, or fragments that don't reach bare C, can still shut the face, so that is no sign of stability either. Up to 400 °C the film is etched as CuI in only some functionals (325 to 400 °C in RPBE), so that may be their error. At 325 °C that gas's vapour pressure is about 1e-6 Pa in rev-vdW-DF2, 1e-10 Pa in r²SCAN+rVV10, 1e-7 Pa in optB88-vdW and 1e1 Pa in RPBE. Near or below the simulated amounts of F* and O*, DFT's layers rebuild the face or react, so their saturation is unsure, and a real face may go on reacting.", "rev-vdW-DF2": 0.0, "r²SCAN+rVV10": 0.0, "optB88-vdW": 0.0, "RPBE": 0.0}], "agreement": {"margin": 25.0, "all methods but RPBE": {"on_each_member's_sign": {"agree": 0, "disagree": 0, "too_close_to_tell": 10}, "on_each_pair's_order": {"agree": 0, "disagree": 0, "too_close_to_tell": 45}}, "all methods": {"on_each_member's_sign": {"agree": 0, "disagree": 0, "too_close_to_tell": 10}, "on_each_pair's_order": {"agree": 0, "disagree": 0, "too_close_to_tell": 45}}, "r²SCAN+rVV10 against rev-vdW-DF2": {"on_each_member's_sign": {"agree": 0, "disagree": 0, "too_close_to_tell": 10}, "on_each_pair's_order": {"agree": 0, "disagree": 0, "too_close_to_tell": 45}, "mean_difference": 0.0, "mean_absolute_difference_as_percent_of_the_mean_size": null, "mean_absolute_difference_in_changes_between_members_as_percent_of_their_mean_size": null}, "optB88-vdW against rev-vdW-DF2": {"on_each_member's_sign": {"agree": 0, "disagree": 0, "too_close_to_tell": 10}, "on_each_pair's_order": {"agree": 0, "disagree": 0, "too_close_to_tell": 45}, "mean_difference": 0.0, "mean_absolute_difference_as_percent_of_the_mean_size": null, "mean_absolute_difference_in_changes_between_members_as_percent_of_their_mean_size": null}, "RPBE against rev-vdW-DF2": {"on_each_member's_sign": {"agree": 0, "disagree": 0, "too_close_to_tell": 10}, "on_each_pair's_order": {"agree": 0, "disagree": 0, "too_close_to_tell": 45}, "mean_difference": 0.0, "mean_absolute_difference_as_percent_of_the_mean_size": null, "mean_absolute_difference_in_changes_between_members_as_percent_of_their_mean_size": null}}}]}